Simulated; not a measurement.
{"property": "structure and energy of a dislocation's core", "host": "Ge", "host_structure": "diamond-cubic", "dislocation": "perfect 60° dislocation", "burgers_vector": "1/2⟨110⟩, 4.02 Å long", "line": "⟨110⟩", "glide_plane": "{111}", "form": "glide set, with a 5/7 ring and a single period (rings as seen along the line)", "series": "The perfect 60° dislocation by host and by form, and the dislocations of Ge.", "cell": "A periodic cell of 288 atoms, 8.0 Å long along the line, has two straight dislocations of opposite sign. Each lies 20 Å from the nearest other, and the cell was strained to cancel its mean stress, except along the line. They were begun undissociated, and the cell is too small for widely split partials.", "method": "Plane-wave PAW DFT, at 0 K, with no vibrations or spin–orbit coupling. Every run has a cutoff of 330 eV (the middle of its fade, and below the program's default for many elements), with the DFT code's larger frozen core for Ge, and Gaussian smearing of 0.01 eV. r²SCAN relaxed the structures, at its own lattice. The values in HSE06 and a dielectric-dependent r²SCAN hybrid (5.6% exact exchange, which is 1/ε∞ in r²SCAN) are single points on those. Each supercell's energy follows the DFT code's search for lower electronic states, magnetic ones included. Forces are under 0.005 eV/Å on a 1×1×2 k-mesh that is shifted by a quarter step. The final energies and bands are on Γ-centred meshes, of 1×1×6 in r²SCAN, and 1×1×4 in HSE06 and the dielectric-dependent r²SCAN hybrid.", "search": "Classical potentials, fitted to other crystals of this sort or to this one, relaxed 9527 starts from elasticity, some after heating. DFT relaxed 4 of their low or well-known forms. The learned potential PET-MAD then relaxed 320 random leaps from the lowest, and DFT relaxed 1 of its other forms. Only neutral cells of this period were tried.", "definition": "Energies are for each Å of one dislocation, as the mean of the two. The excess is over the same atoms in the perfect crystal, and depends on this cell. The core's energy is that less the array's anisotropic elastic energy, such that a lone dipole of width d along x has 2 E_core + 2 K ln(d/b). So it depends on the choice of b as the core's radius. The excess volume is the cell's over the crystal's for the same atoms, at the crystal's length along the line. Forms are compared by the core's energy, with r²SCAN's elastic energies in every method.", "known_errors": "This kind of calculation missed its check against measurements. Only 4 of 11 HSE06 level depths were within a factor of 1.5 (median error 61%), and those of partials in CdTe, ZnSe and GaN, which charge each other in these cells, were 680–850% too deep. r²SCAN matched 9 of 11 imaged forms, no better than guessing, missing AlN's edge and GaN's mixed core. Two spacings in CdTe were 1% and 11% too wide. Energies and bond lengths are unchecked. For the lowest forms of 12 partials and Lomer dislocations, a cell with 1.8 times the atoms changed the core's energy by 0.005 eV/Å (2%) on average, and the array's HSE06 gap by 0.05 eV (5%). Split and metallic cores can change several times as much. In 19 random cases, twice as many leaps from another seed found a lower form twice, by up to 0.015 eV/Å (4%), and once missed the first search's, by 0.07 eV/Å (12%). In 58 tests of r²SCAN, PBEsol and RPBE on small cells, these settings gave forces within 0.5% of those at 600 eV with the default cores.", "doubts": ["Some of these results are doubtful; see the notes after them."], "excess_energy_eV_per_ang": {"r²SCAN": 1.014, "HSE06": 1.051, "dielectric-dependent r²SCAN hybrid": 1.051}, "in_r²SCAN": {"core_energy_eV_per_ang": 0.283, "elastic_energy_eV_per_ang": 0.731, "prefactor_K_eV_per_ang": 0.515, "excess_volume_ang3_per_ang": 2.2, "crystal": {"lattice_ang": {"a": 5.678}, "stiffness_GPa": {"C11": 126, "C12": 44, "C44": 67}}}, "forms": {"energy_over_r²SCAN's_lowest_form_eV_per_ang": {"glide set, with a 5/7 ring and its core atoms paired along the line (rings as seen along the line)": {"r²SCAN": 0.0, "HSE06": 0.0, "dielectric-dependent r²SCAN hybrid": 0.0}, "glide set, with a 5/7 ring and a single period (rings as seen along the line)": {"r²SCAN": 0.085, "HSE06": 0.107, "dielectric-dependent r²SCAN hybrid": 0.093}, "another bonding, which relaxed from the start 'shuffle set, reconstructed', split or spread over 7 Å": {"r²SCAN": 0.095, "HSE06": 0.116, "dielectric-dependent r²SCAN hybrid": 0.102}}, "caution": "Some of these results are doubtful; see the notes after them.", "starts_that_gave_no_form_of_their_own": {"shuffle set, with a fivefold column": "It became like the form: shuffle set, reconstructed, split or spread over 6 Å."}, "notes_on_the_results": {"caution": ["The forms' two cores ended from 18 to 22 Å apart along x. The elastic term makes up for that only roughly: one 60° core of Si differed by 0.06 eV/Å (18%) between 17 and 21 Å."]}}, "Kohn_Sham_levels": {"about": "In eV above the perfect crystal's valence edge, as the potential at the atoms farthest from the cores places it, and at the mesh's k-points. They include the shifts from the array's strain. Where has_gap is false, bands overlap or are partly filled. bands has up to four filled and four empty ones that reach into the gap (in a magnetic cell each is one spin's), each as its lowest and highest level, its filling, and at its end nearest mid-gap its shares within 2.3 bonds of each core (where an even spread gives 0.11).", "r²SCAN": {"crystal's_gap": 0.34, "highest_filled_level": 0.04, "lowest_empty_level": 0.03, "has_gap": false}, "HSE06": {"crystal's_gap": 0.77, "highest_filled_level": 0.02, "lowest_empty_level": 0.12, "has_gap": false, "bands": [[-0.14, 0.12, 0.75, 0.1, 0.1], [-0.07, 0.15, 0.75, 0.11, 0.11], [-0.01, 0.58, 0.25, 0.37, 0.36], [0.0, 0.64, 0.25, 0.36, 0.37], [0.64, 1.04, 0.0, 0.13, 0.13], [0.66, 1.04, 0.0, 0.33, 0.33]]}, "dielectric-dependent r²SCAN hybrid": {"crystal's_gap": 0.59, "highest_filled_level": 0.0, "lowest_empty_level": 0.15, "has_gap": false}}, "structure_in_r²SCAN": {"about": "z is along the line, and y normal to {111}. The atoms nearest to a core are given as element, x, y and z in Å from its middle, and Löwdin charge in e (less the cell's mean). Atoms count as bonded within 1.2 times the crystal's bond.", "cell_ang": [[19.05, -19.78, -0.9], [22.67, 19.78, 0.71], [0.0, 0.0, 8.03]], "one of the two cores": {"period_ang": 4.02, "in_8.03_ang_of_line": {"rings_of_3_4_5_or_7_atoms": {"5": 2, "7": 6}, "atoms_without_their_four_usual_neighbours": {"Ge bonded to 3 Ge": 2}}, "shortest_and_longest_bonds_ang": {"Ge–Ge": [2.38, 2.66]}, "least_and_greatest_bond_angle_deg": [79, 151], "least_and_greatest_Voronoi_volume_percent_over_the_crystal's": [-7.7, 13.7], "atoms": ["Ge 0.93 0.79 3.21 -0.03", "Ge 0.93 0.79 7.22 -0.03", "Ge -0.98 0.83 5.55 -0.03", "Ge -0.98 0.83 1.53 -0.03", "Ge 2.07 -0.22 1.15 0.02", "Ge 2.07 -0.22 5.16 0.02", "Ge 1.42 -2.66 0.84 0.00", "Ge 1.42 -2.66 4.86 0.00", "Ge -3.08 -0.22 2.15 -0.01", "Ge -3.08 -0.22 6.16 -0.01", "Ge -1.54 3.19 1.56 -0.01", "Ge -1.54 3.19 5.58 -0.01", "Ge 1.64 3.14 7.36 -0.01", "Ge 1.64 3.14 3.34 -0.01", "Ge -1.13 -3.37 4.57 0.01", "Ge -1.13 -3.37 0.55 0.01", "Ge -2.50 -2.64 2.48 0.00", "Ge -2.50 -2.64 6.50 0.00", "Ge 0.67 4.09 1.36 -0.01", "Ge 0.67 4.09 5.38 -0.01", "Ge -4.33 0.57 0.10 0.01", "Ge -4.33 0.57 4.11 0.01", "Ge 2.58 -3.57 6.87 0.01", "Ge 2.58 -3.57 2.86 0.01", "Ge 4.49 0.50 1.03 -0.01", "Ge 4.49 0.50 5.05 -0.01"]}}, "notes_on_the_results": {"doubts": ["In r²SCAN this cell has little or no gap, so its energy and structure may depend on the few k-points along the line, and a hybrid's gap or moments there can be false."]}, "run_times": ["r²SCAN relaxations of a clean dipole's atoms and cell, in the DFT code, 2 runs (288 atoms): 425 to 1,000 s each on 16 vCPUs (AMD EPYC).", "r²SCAN band edges of a clean dipole, in the DFT code, 2 runs (288 atoms): 30 to 44 s each on 16 vCPUs (AMD EPYC).", "r²SCAN band edges of a clean dipole, in the DFT code (288 atoms): 20 s on one H200.", "r²SCAN single point of a clean dipole, with a search for lower electronic states, in the DFT code (288 atoms): 240 s on 16 vCPUs (AMD EPYC).", "HSE06 single point of a clean dipole, with a search for lower electronic states, in the DFT code (288 atoms): 35 s on one H200.", "dielectric-dependent r²SCAN hybrid single point of a clean dipole, with a search for lower electronic states, in the DFT code (288 atoms): 32 s on one H200.", "a search for other forms of the cores, with the learned potential PET-MAD, 2 runs (288 atoms): 481 to 486 s each on 16 vCPUs (AMD EPYC, Intel Xeon).", "r²SCAN single point of the perfect supercell, with a search for lower electronic states, in the DFT code (288 atoms): 203 s on 16 vCPUs (AMD EPYC).", "HSE06 single point of the perfect supercell, with a search for lower electronic states, in the DFT code (288 atoms): 20 s on one H100.", "dielectric-dependent r²SCAN hybrid single point of the perfect supercell, with a search for lower electronic states, in the DFT code (288 atoms): 26 s on one H100."]}